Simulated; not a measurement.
{"formula": "Fr2O2", "space_group": "Immm", "property": "band gap", "method": {"name": "HSE06, without phonons or spin–orbit coupling, but for the values that name the coupling", "program": "dft", "known_error": "In our tests on 150 semiconductors to which it gave 1 to 4 eV, HSE06 missed the measured gap by 0.3 eV on average, and was up to about 1 eV too narrow in ionic ones."}, "notes": ["The change that spin–orbit coupling makes to the gap is from HSE06 made self-consistent with it.", "The remaining notes are on the crystal's structure and ground state.", "Nearly all the compounds of Fr from which the hull is built are copies of like elements' compounds, so a missing competing phase is likelier than usual."], "values": {"band_gap_eV": 2.54, "gap_type": "direct", "valence_top_at": "Γ", "conduction_bottom_at": "Γ", "least_direct_gap_eV": 2.54, "band_gap_with_spin_orbit_eV": 2.54, "least_direct_gap_with_spin_orbit_eV": 2.54}, "structure": {"cell": {"a": 4.308, "b": 6.609, "c": 7.72}, "sites": [["Fr", "4i", 0, 0, 0.2516], ["O", "4g", 0, 0.3864, 0]], "relaxed_in": "r²SCAN+rVV10", "starting_structure": "a guess, made by putting other elements into another crystal's structure, with its cell estimated from like compounds, by learned potentials and a fit to DFT's volumes"}, "ground_state": {"method": "r²SCAN+rVV10", "program": "dft", "energy_above_hull_meV_per_atom": 0, "band_gap_eV": 1.52, "band_gap_with_spin_orbit_eV": 1.54, "magnetic_order": "none"}, "run_times": {"this_property": ["HSE06 single point with band energies, 2 runs (4 atoms): 9 s (45 k-points, bands at 1 k-point) and 11 s (108 k-points, bands at 3 k-points) on 16 vCPUs (Intel Xeon).", "HSE06+SOC single point with band energies (4 atoms, 45 k-points, bands at 1 k-point): 4.7 min on 16 vCPUs (Intel Xeon).", "Together these used 81 vCPU-minutes."]}}